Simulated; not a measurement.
{"series": "Pairs of P on a site of Si with a defect on a site of Si in 4H-SiC, at the charge +2", "what_changes": "the partner", "about": "These values are gathered from the members' own records, and the series may have further members that aren't given here. A pair of members is compared in the methods that have both. The methods disagree on it if two put it in opposite orders, each by more than any stated margin, and it's otherwise too close to tell if one is within that margin. Signs are counted likewise. A percentage is null where the mean size is within the margin. Agreement between methods doesn't show that they're right.", "quantities": [{"quantity": "the relaxation volume with the Fermi level tied to the conduction band's edge, in Å³", "methods_and_checks": ["Plane-wave PAW DFT, from supercells' stresses, with each method on its own lattice. Against measurements, and as a share of their mean size, HSE06 missed the volumes of 12 dopants in Si, Ge, GaAs and diamond by 20% on average, the pressure shifts of 16 levels in Si, Ge, GaAs and InP by 19%, and the traceless dipoles of 6 defects in Si and diamond by 26%, with every clear sign right. Most of those levels' shifts are largely the band's own. No other host was checked, and so no oxide or nitride."], "members": [{"member": "As on a site of Si", "note": "In the search this pair lay above its separated parts at every Fermi level, so it isn't bound, and would last only while they can't move.", "HSE06": 0.2, "DD-r²SCAN": 0.5, "r²SCAN": 0.6}, {"member": "vanadium on a site of Si", "note": "In the search this pair lay above its separated parts at every Fermi level, so it isn't bound, and would last only while they can't move.", "HSE06": 0.2, "DD-r²SCAN": 0.5, "r²SCAN": 0.7}], "agreement": {"margin": 0.7, "all methods": {"on_each_member's_sign": {"agree": 0, "disagree": 0, "too_close_to_tell": 2}, "on_each_pair's_order": {"agree": 0, "disagree": 0, "too_close_to_tell": 1}}, "DD-r²SCAN against HSE06": {"on_each_member's_sign": {"agree": 0, "disagree": 0, "too_close_to_tell": 2}, "on_each_pair's_order": {"agree": 0, "disagree": 0, "too_close_to_tell": 1}, "mean_difference": 0.3, "mean_absolute_difference_as_percent_of_the_mean_size": null, "mean_absolute_difference_in_changes_between_members_as_percent_of_their_mean_size": null}, "r²SCAN against HSE06": {"on_each_member's_sign": {"agree": 0, "disagree": 0, "too_close_to_tell": 2}, "on_each_pair's_order": {"agree": 0, "disagree": 0, "too_close_to_tell": 1}, "mean_difference": 0.45, "mean_absolute_difference_as_percent_of_the_mean_size": null, "mean_absolute_difference_in_changes_between_members_as_percent_of_their_mean_size": null}}}]}